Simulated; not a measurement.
{"material": "Ruddlesden–Popper Ca₅Ti₄O₁₃, stress-free", "wanted": "its energy against competing phases", "series": ["Ruddlesden–Popper A₅Ti₄O₁₃, stress-free: A changes", "Ruddlesden–Popper Caₙ₊₁TiₙO₃ₙ₊₁, stress-free: n changes", "Ruddlesden–Popper Ca₅M₄O₁₃, stress-free: M changes"], "method": "Plane-wave PAW DFT in VASP 6.6.1 (a patched build, r10), at 0 K and without spin, in a neutral periodic cell, Ca₁₀Ti₈O₂₆. It has a cutoff of 600 eV, mostly the GW potentials, a correction for Pulay stress, and 16 k-points, moved a quarter of a step off Γ. The learned potential PET-MAD searched for distortions from 34 shaken starts, and PBEsol relaxed its lowest 3 minima and went on from the lowest. Each functional relaxed the atoms and the lattice itself, and went on downhill wherever a vibration at Γ was unstable, alone or with a strain, whose stiffness was taken from the learned potential. So only distortions with this cell's period were tried. Each other phase has its own search and relaxations, in a cell and on a k-mesh of its own. HSE06's energies are for the r²SCAN+rVV10 structures, as PBEsol's on a fine k-mesh plus the hybrid's change from it on a coarse one.", "definitions": "A formula unit is that of the undoped host, Ca₅Ti₄O₁₃, with its share of any added or missing atoms. Energies have no zero-point or thermal part, and no surfaces. A cell's framework is the bonds of the cations on Ti's sites, up to 1.3 times each one's mean length. The cell counts as its phase while it keeps most of the ideal framework's bonds, gains few others, and keeps roughly its shape, so it may be tilted, distorted, or rebuilt around a dopant. Coordinations are Hoppe's effective ones. Other compounds of these elements, which weren't tried, may lie lower.", "known_errors": ["These energies have no check against measurements for such oxides.", "In four cases, finer k-meshes moved these energies by up to 1.5 meV per formula unit (6% of that difference), and HSE06's by up to 4 meV (1% of that one).", "The learned potential slightly favours polar forms. Of the first 135 cells that were searched again from another seed, two ended lower, by 1 and 4 meV per formula unit. "], "a_formula_unit_could_split_into": {"perovskite CaTiO₃": 4.0, "rock-salt CaO": 1.0}, "its energy over the compounds into which it could split, in meV per formula unit": {"r²SCAN+rVV10": 134.8, "PBEsol": 82.0, "LDA": 145.1, "HSE06": 58.5, "methods_agree_on_the_sign": "yes"}, "each_phase_in_r²SCAN+rVV10": {"Ruddlesden–Popper": {"space_group": "Cmc2_1", "a_b_c_A": [3.819, 3.819, 34.556], "volume_per_formula_unit_A3": 252.0, "mean_bond_A_and_coordination": {"Ca": [2.436, 7.0], "Ti": [1.952, 6.0]}, "framework's_bonds": {"ideal": 48, "lost": 0, "new": 0}, "largest_shift_from_an_ideal_site_A": 0.47, "HSE06_gap_eV": 4.01}, "perovskite CaTiO₃": {"space_group": "Pnma", "a_b_c_A": [3.813, 3.813, 3.802], "volume_per_formula_unit_A3": 55.25, "mean_bond_A_and_coordination": {"Ca": [2.462, 7.7], "Ti": [1.953, 6.0]}, "framework's_bonds": {"ideal": 24, "lost": 0, "new": 0}, "largest_shift_from_an_ideal_site_A": 0.44, "HSE06_gap_eV": 3.97}, "rock-salt CaO": {"space_group": "Fm-3m", "a_b_c_A": [4.777, 4.777, 4.777], "volume_per_formula_unit_A3": 27.25, "mean_bond_A_and_coordination": {"Ca": [2.388, 6.0]}, "framework's_bonds": {"ideal": 48, "lost": 0, "new": 0}, "largest_shift_from_an_ideal_site_A": 0.0, "HSE06_gap_eV": 5.34}}, "run_times": ["a search with the learned potential PET-MAD, 3 runs (16 to 44 atoms): 34 to 208 s each on 16 vCPUs (AMD EPYC).", "PBEsol relaxation in VASP, 4 runs (44 atoms): 567 to 995 s each on 32 vCPUs (AMD EPYC, Intel Xeon).", "PBEsol forces on displaced atoms in VASP, 12 runs (44 atoms): 1,098 to 1,918 s each on 32 vCPUs (AMD EPYC, Intel Xeon).", "r²SCAN+rVV10 relaxation in VASP (44 atoms): 1,717 s on 32 vCPUs (Intel Xeon).", "PBEsol permittivity and Born charges by perturbation theory in VASP, 2 runs (44 atoms): 2,897 to 3,353 s each on 32 vCPUs (AMD EPYC).", "r²SCAN+rVV10 forces on displaced atoms in VASP, 9 runs (44 atoms): 1,010 to 5,419 s each on 32 vCPUs (AMD EPYC, Intel Xeon).", "r²SCAN+rVV10 relaxation under constant forces in VASP, 4 runs (44 atoms): 1,644 to 3,818 s each on 32 vCPUs (AMD EPYC, Intel Xeon).", "r²SCAN+rVV10 levels on a fine mesh in VASP (44 atoms): 584 s on 32 vCPUs (Intel Xeon).", "PBEsol relaxation under constant forces in VASP, 4 runs (44 atoms): 314 to 1,292 s each on 32 vCPUs (AMD EPYC, Intel Xeon).", "PBEsol levels on a fine mesh in VASP, 2 runs (44 atoms): 215 to 253 s each on 32 vCPUs (Intel Xeon).", "LDA relaxation in VASP (44 atoms): 1,124 s on 32 vCPUs (AMD EPYC).", "LDA forces on displaced atoms in VASP, 4 runs (44 atoms): 498 to 1,325 s each on 32 vCPUs (AMD EPYC).", "LDA permittivity and Born charges by perturbation theory in VASP (44 atoms): 3,409 s on 32 vCPUs (AMD EPYC).", "LDA relaxation under constant forces in VASP, 2 runs (44 atoms): 741 to 1,030 s each on 32 vCPUs (AMD EPYC).", "LDA levels on a fine mesh in VASP (44 atoms): 466 s on 32 vCPUs (AMD EPYC).", "HSE06 single point in VASP, 3 runs (16 to 44 atoms): 238 to 2,332 s each on 32 vCPUs (AMD EPYC, Intel Xeon).", "dielectric-dependent hybrid single point in VASP (44 atoms): 2,506 s on 32 vCPUs (AMD EPYC).", "PBEsol relaxation in VASP, 4 runs (16 to 20 atoms): 96 to 160 s each on 16 vCPUs (AMD EPYC, Intel Xeon).", "PBEsol forces on displaced atoms in VASP, 3 runs (16 to 20 atoms): 248 to 636 s each on 16 vCPUs (AMD EPYC).", "r²SCAN+rVV10 relaxation in VASP, 2 runs (16 to 20 atoms): 630 to 951 s each on 16 vCPUs (AMD EPYC).", "PBEsol permittivity and Born charges by perturbation theory in VASP, 2 runs (16 to 20 atoms): 528 to 872 s each on 16 vCPUs (AMD EPYC).", "r²SCAN+rVV10 forces on displaced atoms in VASP, 4 runs (16 to 20 atoms): 498 to 1,066 s each on 16 vCPUs (AMD EPYC, Intel Xeon).", "LDA relaxation in VASP, 2 runs (16 to 20 atoms): 141 to 184 s each on 16 vCPUs (AMD EPYC).", "LDA forces on displaced atoms in VASP, 3 runs (16 to 20 atoms): 131 to 623 s each on 16 vCPUs (AMD EPYC).", "PBEsol levels on a fine mesh in VASP, 2 runs (16 to 20 atoms): 107 to 185 s each on 16 vCPUs (AMD EPYC, Intel Xeon)."]}